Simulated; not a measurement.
{"formula": "AgSn4(PO4)6", "space_group": "P-1", "property": "phonon spectrum", "method": {"name": "harmonic phonons by finite displacements in r²SCAN", "program": "The DFT code for the forces and phonopy 4.13 for the interpolation, with our own scripts for the force constants and sums", "known_error": "In our tests of r²SCAN on magnetic insulators, mostly with a U, the highest optical frequency at Γ, without any longitudinal shift, was typically 1% from the measured one and at worst 35% (17 crystals), and the entropy, which lacks the spins' part, up to 22% too low (4)."}, "notes": ["The force constants are from frozen waves at 8 distinct wavevectors, on a superlattice that is at least 16 Å across. The softest waves were calculated again with more k-points.", "The sums over the modes are given whether or not the crystal survives to each temperature, and leave out anharmonicity, thermal expansion and the spins' part.", "An instability between the calculated wavevectors could be missed, as could a weak one to a uniform strain.", "The Debye temperature is that of a Debye spectrum with the same mean frequency, and can lie far from the usual one, which rests on the sound waves.", "The dispersion's lines are in the reciprocal axes of the conventional cell, and run from Γ up to the wave that doubles the primitive cell. A point with * is interpolated, which is least sure for the lowest branches, and can make a real mode imaginary. Without the LO–TO splitting, its longitudinal modes may be too low at ζ = 0, and any interpolated point is less sure. Only the lowest and the highest modes are listed, and … stands for the rest.", "Wavevectors q are in the reciprocal axes of the conventional cell.", "The values leave out spin–orbit coupling.", "The remaining notes are on the crystal's structure and ground state.", "r²SCAN can choose the wrong magnetic order, or give one to a crystal that really has none."], "caution": "Some of these results are doubtful; see the notes after them.", "structure": {"cell": {"a": 8.413, "b": 8.475, "c": 8.829, "alpha": 89.48, "beta": 62.16, "gamma": 60.27}, "sites": [["Ag", "1a", 0, 0, 0], ["Sn", "2i", 0.291, 0.3584, 0.0609], ["Sn", "2i", 0.2961, 0.8535, 0.5603], ["P", "2i", 0.2135, 0.7537, 0.2342], ["P", "2i", 0.2165, 0.5375, 0.7507], ["P", "2i", 0.4981, 0.0374, 0.2497], ["O", "2i", 0.0006, 0.0987, 0.76], ["O", "2i", 0.0303, 0.5154, 0.8052], ["O", "2i", 0.1507, 0.7374, 0.7276], ["O", "2i", 0.1931, 0.8246, 0.4038], ["O", "2i", 0.2404, 0.5625, 0.2298], ["O", "2i", 0.2731, 0.524, 0.8941], ["O", "2i", 0.3322, 0.1769, 0.2081], ["O", "2i", 0.3396, 0.159, 0.886], ["O", "2i", 0.364, 0.8898, 0.7504], ["O", "2i", 0.369, 0.0289, 0.4385], ["O", "2i", 0.3864, 0.7551, 0.0663], ["O", "2i", 0.4101, 0.3872, 0.5724]], "relaxed_in": "r²SCAN", "starting_structure": "a guess, made by putting other elements into another crystal's structure, and relaxing or resizing it with learned potentials"}, "values": {"has_imaginary_modes": false, "highest_frequency_cm-1": 1221, "optical_frequencies_at_gamma_cm-1": [65, 65, 78, 93, 99, 102, 109, 111, 115, 118, 128, 138, 145, 147, 151, 155, 160, 163, 164, 168, 178, 191, 191, 199, 206, 215, 218, 229, 232, 238, 242, 255, 256, 271, 281, 285, 290, 300, 301, 305, 313, 318, 335, 346, 351, 358, 364, 367, 387, 390, 408, 412, 413, 425, 428, 434, 442, 447, 460, 463, 514, 515, 540, 540, 548, 552, 561, 563, 566, 582, 587, 595, 609, 620, 626, 640, 643, 650, 896, 903, 936, 950, 1022, 1028, 1035, 1040, 1040, 1044, 1048, 1054, 1058, 1068, 1077, 1080, 1091, 1096, 1108, 1114, 1122, 1152, 1191, 1215], "frequencies_at_zone_boundary_cm-1": {"q = (0, 1/2, 1/2)": [35, 55, 63, 67, 80, 82, 84, 90, 98, 99, 101, 109, 115, 119, 124, 132, 137, 140, 154, 168, 173, 177, 184, 187, 191, 194, 204, 208, 213, 216, 219, 231, 238, 245, 248, 264, 271, 275, 291, 293, 300, 303, 315, 317, 323, 331, 345, 350, 362, 364, 371, 391, 401, 402, 407, 417, 418, 432, 435, 441, 445, 459, 469, 512, 513, 536, 543, 551, 557, 557, 564, 574, 575, 589, 589, 619, 625, 634, 636, 641, 641, 895, 907, 953, 955, 1021, 1031, 1035, 1036, 1041, 1044, 1052, 1060, 1061, 1066, 1078, 1083, 1085, 1088, 1110, 1112, 1151, 1158, 1202, 1208], "q = (1/2, 1/2, 0)": [38, 55, 58, 67, 69, 83, 87, 94, 101, 105, 111, 115, 118, 127, 127, 132, 143, 149, 153, 157, 164, 169, 179, 187, 194, 198, 202, 208, 214, 214, 223, 226, 231, 243, 245, 254, 262, 264, 285, 297, 313, 316, 316, 322, 324, 340, 348, 348, 351, 357, 372, 394, 394, 402, 407, 411, 418, 425, 438, 450, 450, 458, 463, 516, 519, 540, 545, 549, 554, 558, 560, 567, 582, 584, 591, 618, 626, 630, 638, 641, 643, 900, 909, 948, 950, 1022, 1029, 1037, 1037, 1040, 1044, 1046, 1051, 1059, 1069, 1082, 1085, 1092, 1095, 1109, 1113, 1148, 1156, 1198, 1207], "q = (1/2, 0, 1/2)": [42, 57, 68, 73, 83, 89, 91, 91, 95, 98, 102, 110, 120, 129, 130, 132, 137, 145, 155, 159, 164, 165, 184, 189, 194, 197, 199, 208, 214, 216, 221, 227, 234, 235, 239, 256, 264, 266, 283, 301, 308, 310, 321, 326, 328, 330, 341, 356, 358, 363, 365, 394, 398, 403, 404, 414, 416, 427, 438, 448, 449, 456, 465, 518, 519, 538, 545, 546, 553, 558, 565, 573, 574, 582, 593, 623, 624, 631, 633, 642, 645, 905, 912, 934, 953, 1024, 1027, 1037, 1042, 1042, 1045, 1045, 1052, 1056, 1067, 1077, 1084, 1099, 1101, 1104, 1115, 1149, 1150, 1196, 1212], "q = (1/2, 0, 0)": [53, 56, 67, 68, 74, 81, 86, 98, 101, 101, 106, 108, 111, 112, 123, 129, 134, 145, 154, 175, 176, 180, 181, 184, 195, 198, 198, 205, 208, 218, 225, 227, 233, 246, 252, 268, 269, 275, 281, 291, 294, 308, 311, 318, 327, 335, 345, 346, 358, 364, 375, 393, 396, 399, 405, 408, 423, 428, 440, 446, 449, 455, 465, 517, 519, 537, 545, 546, 550, 560, 565, 570, 583, 586, 591, 619, 626, 632, 636, 637, 644, 898, 918, 939, 948, 1025, 1026, 1040, 1040, 1041, 1043, 1049, 1055, 1058, 1068, 1080, 1089, 1091, 1095, 1098, 1115, 1149, 1158, 1190, 1217], "q = (0, 1/2, 0)": [54, 61, 68, 74, 76, 86, 88, 96, 98, 101, 107, 111, 122, 123, 132, 132, 141, 145, 157, 157, 162, 175, 177, 185, 186, 198, 199, 207, 213, 216, 218, 230, 232, 243, 246, 260, 261, 269, 288, 305, 309, 312, 317, 317, 319, 337, 346, 349, 354, 365, 368, 392, 394, 404, 407, 412, 420, 435, 435, 442, 447, 457, 468, 515, 516, 543, 546, 547, 552, 558, 562, 566, 579, 583, 593, 626, 626, 628, 629, 643, 646, 895, 908, 942, 964, 1023, 1023, 1036, 1037, 1041, 1046, 1047, 1048, 1066, 1075, 1079, 1082, 1086, 1091, 1114, 1118, 1136, 1163, 1202, 1204], "q = (1/2, 1/2, 1/2)": [54, 60, 61, 64, 74, 82, 85, 88, 92, 100, 105, 110, 110, 115, 119, 131, 141, 143, 158, 172, 172, 175, 185, 188, 192, 197, 204, 208, 209, 219, 220, 231, 236, 241, 250, 260, 262, 286, 292, 296, 301, 308, 315, 318, 320, 335, 347, 351, 351, 360, 372, 394, 399, 401, 403, 409, 418, 428, 440, 447, 450, 456, 463, 518, 518, 534, 542, 552, 555, 556, 560, 574, 581, 582, 594, 620, 628, 631, 637, 640, 640, 902, 905, 937, 963, 1025, 1029, 1033, 1036, 1042, 1043, 1050, 1054, 1066, 1068, 1077, 1081, 1087, 1094, 1110, 1115, 1144, 1162, 1196, 1214], "q = (0, 0, 1/2)": [56, 57, 63, 72, 76, 85, 87, 91, 92, 102, 117, 120, 121, 127, 129, 132, 148, 150, 159, 161, 163, 168, 173, 184, 194, 194, 203, 204, 209, 218, 221, 222, 235, 235, 254, 259, 264, 267, 282, 302, 307, 313, 318, 318, 326, 329, 339, 340, 358, 371, 376, 398, 399, 403, 406, 415, 418, 430, 434, 442, 446, 461, 463, 515, 517, 539, 544, 549, 552, 561, 564, 572, 574, 583, 588, 626, 632, 632, 634, 635, 645, 896, 903, 944, 947, 1026, 1032, 1036, 1038, 1038, 1044, 1046, 1056, 1058, 1076, 1079, 1081, 1095, 1100, 1106, 1111, 1133, 1158, 1188, 1221]}, "dispersion_cm-1": {"(ζ, 0, 0)": {"ζ = 0": [0, 0, 0, 65, 65, 78, 93, 99, 102, 109, 111, 115, 118, 128, 138, 145, 147, "…", 1114, 1122, 1152, 1191, 1215], "ζ = 1/4*": [32, 40, 61, 69, 74, 84, 86, 95, 103, 105, 110, 113, 122, 123, 127, "…", 1115, 1136, 1156, 1188, 1217], "ζ = 1/2": [53, 56, 67, 68, 74, 81, 86, 98, 101, 101, 106, 108, 111, 112, 123, "…", 1115, 1149, 1158, 1190, 1217]}, "(0, ζ, 0)": {"ζ = 0": [0, 0, 0, 65, 65, 78, 93, 99, 102, 109, 111, 115, 118, 128, 138, 145, 147, "…", 1114, 1122, 1152, 1191, 1215], "ζ = 1/4*": [39, 43, 59, 63, 70, 84, 91, 95, 103, 110, 111, 117, 119, 123, 129, "…", 1116, 1129, 1156, 1193, 1213], "ζ = 1/2": [54, 61, 68, 74, 76, 86, 88, 96, 98, 101, 107, 111, 122, 123, 132, "…", 1118, 1136, 1163, 1202, 1204]}, "(0, 0, ζ)": {"ζ = 0": [0, 0, 0, 65, 65, 78, 93, 99, 102, 109, 111, 115, 118, 128, 138, 145, 147, "…", 1114, 1122, 1152, 1191, 1215], "ζ = 1/4*": [29, 42, 56, 64, 76, 79, 88, 90, 97, 103, 110, 120, 127, 134, 134, "…", 1113, 1126, 1155, 1190, 1218], "ζ = 1/2": [56, 57, 63, 72, 76, 85, 87, 91, 92, 102, 117, 120, 121, 127, 129, "…", 1111, 1133, 1158, 1188, 1221]}}, "density_of_states": {"bin_width_cm-1": 100, "percent_of_modes": [9, 16, 13, 12, 9, 11, 6, 0, 1, 3, 13, 5, 1]}, "mean_frequency_cm-1": 488, "mean_frequency_by_element_cm-1": {"Ag": 104, "Sn": 208, "P": 642, "O": 512}, "debye_temperature_of_the_mean_frequency_K": 936, "widest_gap_cm-1": 244, "branch_groups": [{"branches": 51, "range_cm-1": [0, 376], "kinetic_energy_percent": {"O": 63, "Sn": 22, "P": 10}}, {"branches": 12, "range_cm-1": [387, 469], "kinetic_energy_percent": {"O": 93}}, {"branches": 2, "range_cm-1": [513, 519], "kinetic_energy_percent": {"O": 60, "P": 39}}, {"branches": 10, "range_cm-1": [534, 595], "kinetic_energy_percent": {"O": 63, "P": 34}}, {"branches": 6, "range_cm-1": [609, 650], "kinetic_energy_percent": {"O": 65, "P": 31}}, {"branches": 2, "range_cm-1": [894, 918], "kinetic_energy_percent": {"O": 70, "P": 30}}, {"branches": 2, "range_cm-1": [934, 964], "kinetic_energy_percent": {"O": 70, "P": 30}}, {"branches": 18, "range_cm-1": [1021, 1163], "kinetic_energy_percent": {"O": 75, "P": 25}}, {"branches": 2, "range_cm-1": [1187, 1221], "kinetic_energy_percent": {"O": 66, "P": 34}}], "zero_point_energy_meV_per_atom": 90.8, "vibrational_free_energy_meV_per_atom": {"50 K": 91, "100 K": 89, "200 K": 81, "298 K": 66, "600 K": -10, "1000 K": -163}, "vibrational_entropy_J_per_K_mol_atoms": {"50 K": 1.4, "100 K": 4.7, "200 K": 11.4, "298 K": 17.2, "600 K": 30.6, "1000 K": 42.1}, "isochoric_heat_capacity_J_per_K_mol_atoms": {"50 K": 2.8, "100 K": 6.9, "200 K": 12.7, "298 K": 16.3, "600 K": 21.5, "1000 K": 23.5}, "isochoric_specific_heat_at_298_K_J_per_g_K": 0.496, "mean_on_site_force_constant_N_per_m": {"Ag": 91, "Sn": 437, "P": 983, "O": 359}, "rms_displacement_along_one_axis_at_298_K_Å": {"Ag": 0.108, "Sn": 0.071, "P": 0.074, "O": 0.109}, "rms_displacement_along_one_axis_at_0_K_Å": {"Ag": 0.043, "Sn": 0.032, "P": 0.04, "O": 0.061}, "rms_displacement_by_axis_at_298_K_Å": {"Ag": {"a": 0.122, "b": 0.137, "c": 0.085}, "Sn": {"a": 0.072, "b": 0.07, "c": 0.071}, "P": {"a": 0.072, "b": 0.071, "c": 0.076}, "O": {"a": 0.107, "b": 0.108, "c": 0.109}}}, "ground_state": {"method": "r²SCAN", "program": "dft", "energy_above_hull_meV_per_atom": 16, "magnetic_order": "ferromagnetic", "kind_of_order_is_decided_in_this_method": false}, "notes_on_the_results": {"notes": ["With so small a gap the electrons are smeared by 0.15 eV, as a metal's are, which can put some of them across it.", "The band gap in r²SCAN is too small for Born charges, so the LO–TO splitting is left out near Γ, and the top of each band of modes may be too low. So may the highest frequency, and any gap between the bands may be too wide or not be real.", "The zone's boundary is listed only where a wave doubles the cell. The softest mode there has 52% of its kinetic energy on O, 36% on Sn and 13% on P. O moves furthest.", "The forces are those of its calculated ferromagnetic order at 0 K.", "The remaining notes are on the crystal's structure and ground state.", "The crystal's relaxation began in space group R-3 with 35 atoms in the primitive cell, and didn't keep that symmetry.", "The magnetic order is undecided, since the lowest states are too close to rank with confidence. The spins lie 8.4 Å or more apart and hardly couple, so they would be paramagnetic at all but the lowest temperatures.", "Without a U, the gap in r²SCAN of a compound with moments on an open d shell can be several times too narrow."]}, "run_times": {"this_property": ["r²SCAN single point, 654 runs (spin-polarised): from 34 s (35 atoms, 96 k-points) to 15 min (70 atoms, 108 k-points) on 16 vCPUs, summing to 32 h.", "phonopy, phonon spectrum and thermal properties from given force constants (35 atoms): 5 s on 4 vCPUs (AMD EPYC).", "phonopy, phonon density of states from given force constants (35 atoms): 3 s on 4 vCPUs (AMD EPYC).", "phonopy, phonon dispersion from given force constants (35 atoms): 2 s on 4 vCPUs (AMD EPYC).", "Together these used 519 vCPU-hours."]}}